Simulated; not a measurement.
{"formula": "K3ScP2", "space_group": "Ibam", "property": "orbital make-up of the electronic states", "method": {"name": "r²SCAN+rVV10, with Löwdin's projections of the states", "program": "our DFT code", "known_error": "In our tests on 61 crystals, our DFT code and VASP agreed within 0.05 eV on a centre and 1 point on a share nine times in ten, but another choice of orbitals often changes a share by 10 to 60% of itself, and typically moves a centre by 0.1 eV, or by 0.3 for an early metal's d and 0.7 for a metal's p."}, "notes": ["Our DFT code projects the states on free atoms' orbitals, made orthogonal by Löwdin's method, and our own script averages over energy, so counts and shares are approximate.", "A shell's centre is the mean energy of the middle 80% of its filled states, over all its element's atoms, and its marks are the means around their 10% and 90% points. Its count includes its share of the bonds, so a formally empty shell has one too.", "Energies are from the valence-band top, and states are counted down to −17 eV. A shell may have gaps between its marks, so its centre is a mean and needn't be a level. Weight in a distant band can pull a mark far out, and the centre too.", "The shares of the highest filled and the lowest empty state are means over any states that are degenerate with them. Those within 0.3 eV can differ, since a flatter band nearby can outweigh that state.", "The d shell of Sc is wide enough to take in part of the neighbours' states, so its weight in the filled states can be too high.", "The remaining notes are on the crystal's structure and ground state.", "The gap in r²SCAN+rVV10 is typically 20 to 30% too narrow, by our tests."], "caution": "Some of these results are doubtful; see the notes after them.", "values": {"filled_shells": {"K 3p": {"electrons_per_atom": 6.0, "centre_eV": -14.6, "lower_mark_eV": -14.8, "upper_mark_eV": -14.3}, "Sc 3d": {"electrons_per_atom": 1.7, "centre_eV": null, "lower_mark_eV": null, "upper_mark_eV": -0.7}, "P 3p": {"electrons_per_atom": 4.5, "centre_eV": -1.1, "lower_mark_eV": -2.0, "upper_mark_eV": -0.5}}, "shares_within_0.3_eV_of_the_valence_band_top_percent": {"P 3p": 91, "Sc 3d": 3, "the rest": 6}, "shares_within_0.3_eV_of_the_conduction_band_bottom_percent": {"Sc 3d": 47, "P 3p": 3, "the rest": 50}, "shares_of_the_highest_filled_state_percent": {"P 3p": 94, "Sc 3d": 1, "the rest": 5}, "shares_of_the_lowest_empty_state_percent": {"Sc 3d": 16, "P 3p": 1, "the rest": 84}}, "structure": {"cell": {"a": 7.683, "b": 14.488, "c": 6.727}, "sites": [["K", "4a", 0, 0, 0.25], ["K", "8j", 0.2097, 0.3115, 0], ["Sc", "4b", 0.5, 0, 0.25], ["P", "8j", 0.1855, 0.5944, 0]], "relaxed_in": "r²SCAN+rVV10", "starting_structure": "a guess, made by putting other elements into another crystal's structure, and relaxing or resizing it with learned potentials"}, "ground_state": {"method": "r²SCAN+rVV10", "program": "our DFT code", "energy_above_hull_meV_per_atom": 0, "magnetic_order": "none"}, "notes_on_the_results": {"notes": ["Part of Sc 3d lies far down, among the s bands, which pull its lower mark down to −5.9 eV, and can pull its centre too, which comes out at −1.31 eV, so neither is given as a value.", "The highest energy at which K 3p holds most of the states is −14.18 eV, and the next band begins 5.05 eV above that.", "The rest of the states lies in shells that aren't named, such as most elements' outer s, or in no orbital, as between the atoms. At the conduction-band bottom it is so large that the named shells are a poor description. Most metals' empty p shells aren't projected on, so their neighbours' counts and shares take in part of that weight."]}, "run_times": {"this_property": ["Our DFT code, r²SCAN+rVV10 single point with density of states (12 atoms, 4×4×4 k-mesh, 9×9×9 k-mesh for the density of states): 40 s on 16 vCPUs (Intel Xeon)."]}}